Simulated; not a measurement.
{"material": "F-43m GaN(110) on Fd-3m Ag₂MoO₄(110)", "family": "junctions of semiconductors and insulators", "design": {"substrate": "Ag2MoO4", "film": "GaN F-43m", "fit": 1}, "method": "One abrupt interface between two stoichiometric slabs in vacuum, at 0 K, with the film strained to the substrate. Indices are on the axes of each space group's standard setting. Each crystal was relaxed beforehand in r²SCAN+rVV10 in VASP. The learned potential PET-MAD ranked its faces and endings, and with D3 chose the arrangement, and but for magnetic metals and some other magnets set the film's thinning and inner displacements and each slab's far face, which DFT holds as they are. r²SCAN+rVV10 in our DFT code (PAW, 480 eV, dipole correction) relaxed up to 6 Å on each side of the interface, and the same atoms of each slab alone, for up to three pairs of endings. The values are those of the pair with the highest work of separation less the cost of its two cuts, which is the potential's less what the bare slabs gain in DFT. Band edges are those of the unstrained bulk crystals in HSE06, plus any spin–orbit shift from r²SCAN in VASP, lined up by the atoms' potentials in each slab's middle, and followed to the interface along any field there.", "check_against_measurements": {"summary": "The valence offsets were compared with published measurements on 103 pairs, whatever face was measured, and the conduction offsets on 40, many of them derived from measured gaps. They were 0.91 and 0.93 eV off (root mean square). Half of the valence offsets were within 0.38 eV, but 19 missed by over 1 eV, and the worst by 3.9 eV. Sorted afterwards, those with a face that is said to be made neutral by a partly filled plane, or with a warning of a field, did no better than predicting no change, and those with a gap of over 6 eV were about 1.2 eV off. The work and the dipole are unchecked. About a fifth of the library was added after this comparison: most of its magnets, ordered alloys and semimetals, every crystal of over 24 atoms, and those with Pr, Nd or a noble gas.", "properties": {"valence offset": {"bar": "missed, with a mean error in a change of 0.92 eV, against a bar of 0.35 and 1.76 for predicting no change", "least_change_taken_as_resolved": "0.95 eV"}, "conduction offset": {"bar": "missed, with a mean error in a change of 0.70 eV, against a bar of 0.35 and 1.42 for predicting no change", "least_change_taken_as_resolved": "0.95 eV"}}}, "known_limit": "Our DFT code often warns that a k-mesh, which is shifted off Γ, lacks the crystal's symmetry. For 107 bulk crystals with that warning, the HSE06 gaps were within 0.1 eV of VASP's. Its effect on the slabs is untested.", "warnings": ["Nothing tests how far the two crystals would react in time, or whether this interface could be grown. Other faces, endings or oxygen contents can give very different values."], "caution": "Some of these results are doubtful; see the notes after them.", "substrate": {"formula": "Ag2MoO4", "space_group": "Fd-3m", "lattice_lengths_A": [9.24, 9.24, 9.24], "face": "(110)", "cells_in_the_ending": 1, "outer_planes_before_relaxing": "AgO₂, Ag₂Mo₂O₄ at 1.6 Å (the cut goes through a plane of Ag₂O₄, and leaves it partly filled, with AgO₂)", "on_the_relaxed_bare_face": "each element's outermost atom lies at a depth of 0.0 Å for O, 0.3 Å for Ag and 1.2 Å for Mo", "hse06_gap_eV": 3.5, "r2scan_rvv10_gap_without_spin_orbit_coupling_eV": 2.34, "spin_orbit_coupling_included": true, "bare_ionisation_energy_eV": 6.98, "bare_electron_affinity_eV": 3.49}, "film": {"formula": "GaN", "space_group": "F-43m", "lattice_lengths_A": [4.497, 4.497, 4.497], "face": "(110)", "cells_in_the_ending": 1, "outer_planes_before_relaxing": "GaN, GaN at 1.6 Å", "on_the_relaxed_bare_face": "each element's outermost atom lies at a depth of 0.0 Å for N and 0.2 Å for Ga", "note": "The lattice lengths are the unstrained crystal's, and the bare levels the strained film's.", "hse06_gap_eV": 3.0, "r2scan_rvv10_gap_without_spin_orbit_coupling_eV": 2.14, "spin_orbit_coupling_included": true, "bare_ionisation_energy_eV": 6.69, "bare_electron_affinity_eV": 3.68}, "fit": "4 cells of GaN(110) on 1 of Ag₂MoO₄(110), with [1-10] along [1-10], in 60.4 Å² and 180 atoms; the film is strained by +2.7% and +2.7% in the plane and −1.2% along its normal", "values": {"valence_offset_eV": -0.14, "conduction_offset_eV": -0.63, "work_of_separation_J_per_m2": 1.44, "shortest_distance_across_A": 1.88, "interface_dipole_eV": -0.43, "alignment": "between types I and II, as the two valence edges are nearly level"}, "standard_errors": {}, "definitions": {"valence_offset_eV": "The film's valence edge less the substrate's.", "conduction_offset_eV": "The film's conduction edge less the substrate's.", "work_of_separation_J_per_m2": "The energy to part the interface into two relaxed slabs, with the film still strained.", "shortest_distance_across_A": "The shortest distance between an atom of the substrate and one of the film.", "interface_dipole_eV": "How far joining raises the film's levels against the substrate's, from where a common vacuum level puts them."}, "search": ["the learned potential PET-MAD, with D3's dispersion, relaxed 32 placings, and has a work of separation of 1.24 J/m² for this one", "Ag₂MoO₄ ends, before relaxing and in one cell of its face, in AgO₂, Ag₂Mo₂O₄ at 1.6 Å (the cut goes through a plane of Ag₂O₄, and leaves it partly filled, with AgO₂)", "GaN ends, before relaxing and in one cell of its face, in GaN, GaN at 1.6 Å"], "other_endings": [], "bonding": "shortest distance across 1.88 Å (Ga–O, the film's atom first); contacts within 1.17 times their covalent radii and 0.7 Å of both atoms' shortest: Ga–O 5.0 per nm² at 1.88–1.95 Å, N–Ag 5.0 per nm² at 2.20–2.24 Å, N–Mo 1.7 per nm² at 2.40 Å, Ga–Ag 3.3 per nm² at 2.84–2.85 Å", "structure": {"cell_A": [[6.534, 0.0, 0.0], [0.0, 9.24, 0.0], [0.0, 0.0, 51.2]], "symbols": "Ag O O Ag Ag Mo Mo O O O O O O Ag Ag O O Ag Ag Mo Mo O O O O O O Ag Ag O O Ag Ag Mo Mo O O O O O O Ag Ag O O Ag Ag Mo Mo O O O O O O Ag Ag O O Ag Ag Mo Mo O O O O O O Ag Ag O O Ag Ag Mo Mo O O O O O O Ag Ga N Ga N Ga N Ga N Ga N Ga N Ga N Ga N Ga N Ga N Ga N Ga N Ga N Ga N Ga N Ga N Ga N Ga N Ga N Ga N Ga N Ga N Ga N Ga N Ga N Ga N Ga N Ga N Ga N Ga N Ga N Ga N Ga N Ga N Ga N Ga N Ga N Ga N Ga N Ga N Ga N Ga N Ga N Ga N Ga N Ga N Ga N Ga N", "substrate_atoms": 84, "positions_from_the_learned_potential_A": [[0.5, 8.7, 7.13], [3.54, 0.6, 6.8], [6.44, 1.49, 6.84], [4.96, 5.6, 8.32], [1.75, 5.44, 8.24], [3.47, 8.62, 7.98], [6.42, 2.38, 8.34], [1.39, 3.34, 8.47], [2.17, 7.41, 7.51], [5.0, 3.45, 8.37], [5.07, 7.75, 8.02], [6.35, 1.23, 9.72], [3.14, 0.18, 9.53], [3.24, 3.16, 9.93], [0.04, 8.08, 9.99], [0.1, 5.69, 10.15], [3.3, 6.02, 10.12], [1.7, 1.15, 11.41], [4.73, 1.18, 11.48], [0.03, 4.61, 11.56], [3.27, 6.99, 11.58], [4.72, 8.01, 11.63], [5.08, 3.62, 11.49], [1.79, 7.99, 11.63], [1.45, 3.54, 11.56], [3.27, 5.9, 13.0], [0.0, 5.65, 13.0], [0.0, 8.08, 13.18], [3.27, 3.46, 13.18], [3.27, 1.03, 13.36], [0.0, 1.28, 13.36], [4.9, 5.77, 14.81], [1.63, 5.77, 14.81], [3.27, 0.0, 14.81], [0.0, 2.31, 14.81], [1.45, 3.34, 14.81], [1.81, 8.21, 14.81], [5.08, 3.34, 14.81], [4.72, 8.21, 14.81], [0.0, 1.28, 16.26], [3.27, 1.03, 16.26], [3.27, 3.46, 16.44], [0.0, 8.08, 16.44], [0.0, 5.65, 16.62], [3.27, 5.9, 16.62], [1.63, 1.16, 18.08], [4.9, 1.16, 18.08], [0.0, 4.62, 18.08], [3.27, 6.93, 18.08], [4.72, 7.96, 18.08], [5.08, 3.59, 18.08], [1.81, 7.96, 18.08], [1.45, 3.59, 18.08], [3.27, 5.9, 19.53], [0.0, 5.65, 19.53], [0.0, 8.08, 19.71], [3.27, 3.46, 19.71], [3.27, 1.03, 19.89], [0.0, 1.28, 19.89], [4.75, 5.74, 21.37], [1.41, 5.71, 21.28], [3.31, 0.03, 21.36], [6.48, 2.24, 21.39], [1.41, 3.24, 21.44], [1.88, 8.24, 21.31], [5.06, 3.31, 21.29], [4.73, 8.24, 21.02], [6.32, 1.18, 22.79], [3.25, 1.17, 22.77], [3.26, 3.41, 22.98], [6.34, 7.82, 22.7], [6.22, 5.27, 23.18], [2.62, 5.63, 23.22], [2.94, 0.84, 24.93], [6.01, 0.58, 24.91], [6.23, 4.66, 24.84], [2.78, 7.09, 24.25], [4.05, 7.98, 23.43], [4.52, 4.21, 24.92], [1.47, 8.3, 24.2], [0.59, 3.14, 24.94], [3.59, 6.99, 25.85], [0.85, 6.1, 25.4], [2.67, 3.4, 25.86], [5.89, 8.24, 44.19], [0.98, 7.38, 44.4], [4.25, 1.52, 42.91], [5.88, 0.42, 42.87], [5.88, 8.46, 41.27], [4.25, 7.32, 41.29], [4.25, 1.54, 39.72], [5.88, 0.4, 39.72], [5.88, 8.47, 38.15], [4.25, 7.33, 38.15], [0.98, 1.54, 36.58], [5.88, 0.4, 36.58], [5.88, 8.47, 35.01], [0.98, 7.33, 35.01], [4.25, 1.54, 33.44], [5.88, 0.4, 33.44], [5.88, 8.46, 31.87], [4.25, 7.35, 31.88], [4.26, 1.5, 30.35], [5.88, 0.37, 30.27], [5.89, 8.45, 28.64], [4.26, 7.35, 28.71], [4.27, 1.49, 27.37], [5.89, 0.54, 27.12], [5.89, 3.62, 44.19], [0.98, 2.76, 44.4], [4.25, 6.14, 42.91], [5.88, 5.04, 42.87], [5.88, 3.84, 41.27], [4.25, 2.7, 41.29], [4.25, 6.16, 39.72], [5.88, 5.02, 39.72], [5.88, 3.85, 38.15], [4.25, 2.71, 38.15], [0.98, 6.16, 36.58], [5.88, 5.02, 36.58], [5.88, 3.85, 35.01], [0.98, 2.71, 35.01], [4.25, 6.16, 33.44], [5.88, 5.02, 33.44], [5.88, 3.86, 31.87], [4.25, 2.71, 31.88], [4.25, 6.18, 30.32], [5.88, 5.05, 30.3], [5.87, 3.86, 28.72], [4.26, 2.72, 28.81], [4.2, 5.97, 27.3], [5.86, 5.01, 27.19], [2.62, 8.24, 44.19], [4.25, 7.38, 44.4], [0.98, 1.52, 42.91], [2.62, 0.42, 42.87], [2.62, 8.46, 41.27], [0.98, 7.32, 41.29], [0.98, 1.54, 39.72], [2.61, 0.4, 39.72], [2.62, 8.47, 38.15], [0.98, 7.33, 38.15], [4.25, 1.54, 36.58], [2.61, 0.4, 36.58], [2.62, 8.47, 35.01], [4.25, 7.33, 35.01], [0.98, 1.54, 33.44], [2.61, 0.4, 33.44], [2.61, 8.47, 31.86], [0.98, 7.34, 31.87], [0.97, 1.5, 30.34], [2.61, 0.38, 30.26], [2.64, 8.45, 28.64], [1.0, 7.37, 28.65], [0.99, 1.48, 27.37], [2.63, 0.56, 27.13], [2.62, 3.62, 44.19], [4.25, 2.76, 44.4], [0.98, 6.14, 42.91], [2.62, 5.04, 42.87], [2.62, 3.84, 41.27], [0.98, 2.7, 41.29], [0.98, 6.16, 39.72], [2.61, 5.02, 39.72], [2.62, 3.85, 38.15], [0.98, 2.71, 38.15], [4.25, 6.16, 36.58], [2.61, 5.02, 36.58], [2.62, 3.85, 35.01], [4.25, 2.71, 35.01], [0.98, 6.16, 33.44], [2.61, 5.02, 33.44], [2.62, 3.84, 31.9], [0.98, 2.71, 31.88], [0.99, 6.18, 30.3], [2.62, 5.05, 30.38], [2.61, 3.81, 28.88], [0.95, 2.73, 28.81], [1.0, 5.98, 27.27], [2.6, 4.96, 27.42]], "relaxed_positions_A": [[0.5, 8.7, 7.13], [3.54, 0.6, 6.8], [6.44, 1.49, 6.84], [4.96, 5.6, 8.32], [1.75, 5.44, 8.24], [3.47, 8.62, 7.98], [6.42, 2.38, 8.34], [1.39, 3.34, 8.47], [2.17, 7.41, 7.51], [5.0, 3.45, 8.37], [5.07, 7.75, 8.02], [6.35, 1.23, 9.72], [3.14, 0.18, 9.53], [3.24, 3.16, 9.93], [0.04, 8.08, 9.99], [0.1, 5.69, 10.15], [3.3, 6.02, 10.12], [1.7, 1.15, 11.41], [4.73, 1.18, 11.48], [0.03, 4.61, 11.56], [3.27, 6.99, 11.58], [4.72, 8.01, 11.63], [5.08, 3.62, 11.49], [1.79, 7.99, 11.63], [1.45, 3.54, 11.56], [3.27, 5.9, 13.0], [0.0, 5.65, 13.0], [0.0, 8.08, 13.18], [3.27, 3.46, 13.18], [3.27, 1.03, 13.36], [0.0, 1.28, 13.36], [4.9, 5.77, 14.81], [1.63, 5.77, 14.81], [3.27, 0.0, 14.81], [0.0, 2.31, 14.81], [1.45, 3.34, 14.81], [1.81, 8.21, 14.81], [5.08, 3.34, 14.81], [4.72, 8.21, 14.81], [0.0, 1.28, 16.26], [3.27, 1.03, 16.26], [3.27, 3.46, 16.44], [0.0, 8.08, 16.44], [0.0, 5.65, 16.62], [3.27, 5.9, 16.62], [1.63, 1.16, 18.08], [4.9, 1.16, 18.08], [0.0, 4.62, 18.08], [3.27, 6.93, 18.08], [4.72, 7.96, 18.08], [5.08, 3.59, 18.08], [1.81, 7.96, 18.08], [1.45, 3.59, 18.08], [3.27, 5.9, 19.53], [0.0, 5.65, 19.53], [0.0, 8.08, 19.71], [3.27, 3.46, 19.71], [3.27, 1.03, 19.89], [0.0, 1.28, 19.89], [4.77, 5.78, 21.4], [1.23, 5.7, 21.35], [3.32, 0.05, 21.37], [6.55, 2.32, 21.34], [1.56, 3.17, 21.18], [1.87, 8.31, 21.33], [5.18, 3.47, 21.24], [4.72, 8.18, 21.05], [6.38, 1.28, 22.77], [3.24, 1.26, 22.73], [3.23, 3.48, 22.9], [6.31, 7.94, 22.68], [7.04, 4.14, 23.32], [2.7, 5.76, 23.03], [2.79, 0.92, 24.87], [5.76, 0.55, 24.84], [6.43, 4.36, 24.92], [2.72, 7.14, 24.17], [3.98, 8.14, 23.44], [4.71, 4.43, 24.57], [1.36, 8.3, 24.21], [0.49, 2.82, 25.72], [3.51, 7.0, 25.77], [0.87, 5.95, 25.23], [2.96, 3.55, 25.7], [5.78, 8.28, 44.11], [0.88, 7.42, 44.32], [4.15, 1.56, 42.83], [5.78, 0.46, 42.8], [5.78, 8.5, 41.19], [4.15, 7.37, 41.22], [4.15, 1.58, 39.65], [5.78, 0.45, 39.65], [5.78, 8.51, 38.08], [4.15, 7.38, 38.08], [0.88, 1.58, 36.51], [5.78, 0.45, 36.51], [5.78, 8.51, 34.94], [0.88, 7.38, 34.93], [4.15, 1.58, 33.36], [5.78, 0.45, 33.36], [5.78, 8.5, 31.79], [4.14, 7.39, 31.81], [4.16, 1.54, 30.27], [5.78, 0.41, 30.2], [5.77, 8.49, 28.56], [4.14, 7.4, 28.64], [4.11, 1.51, 27.32], [5.73, 0.55, 27.08], [5.78, 3.66, 44.11], [0.88, 2.8, 44.32], [4.15, 6.18, 42.83], [5.78, 5.08, 42.8], [5.78, 3.88, 41.19], [4.15, 2.75, 41.22], [4.15, 6.2, 39.65], [5.78, 5.07, 39.65], [5.78, 3.89, 38.08], [4.15, 2.76, 38.08], [0.88, 6.2, 36.51], [5.78, 5.07, 36.51], [5.78, 3.89, 34.94], [0.88, 2.76, 34.93], [4.15, 6.2, 33.36], [5.78, 5.07, 33.36], [5.78, 3.9, 31.79], [4.15, 2.75, 31.8], [4.14, 6.23, 30.24], [5.77, 5.1, 30.24], [5.77, 3.9, 28.67], [4.15, 2.77, 28.75], [4.15, 6.02, 27.24], [5.79, 5.04, 27.13], [2.52, 8.28, 44.11], [4.15, 7.42, 44.32], [0.88, 1.56, 42.83], [2.51, 0.46, 42.8], [2.51, 8.5, 41.19], [0.88, 7.37, 41.22], [0.88, 1.58, 39.65], [2.51, 0.45, 39.65], [2.51, 8.51, 38.08], [0.88, 7.38, 38.08], [4.15, 1.58, 36.51], [2.51, 0.45, 36.51], [2.51, 8.51, 34.94], [4.15, 7.38, 34.93], [0.88, 1.58, 33.36], [2.51, 0.45, 33.36], [2.51, 8.51, 31.78], [0.88, 7.39, 31.79], [0.87, 1.55, 30.26], [2.51, 0.42, 30.18], [2.51, 8.51, 28.53], [0.89, 7.39, 28.55], [0.79, 1.62, 27.21], [2.45, 0.65, 27.06], [2.52, 3.66, 44.11], [4.15, 2.8, 44.32], [0.88, 6.18, 42.83], [2.51, 5.08, 42.8], [2.51, 3.88, 41.19], [0.88, 2.75, 41.22], [0.88, 6.2, 39.65], [2.51, 5.07, 39.65], [2.51, 3.89, 38.08], [0.88, 2.76, 38.08], [4.15, 6.2, 36.51], [2.51, 5.07, 36.51], [2.51, 3.89, 34.94], [4.15, 2.76, 34.93], [0.88, 6.2, 33.36], [2.51, 5.07, 33.36], [2.51, 3.89, 31.82], [0.88, 2.75, 31.81], [0.88, 6.22, 30.22], [2.5, 5.1, 30.3], [2.5, 3.84, 28.8], [0.85, 2.78, 28.75], [0.93, 6.0, 27.18], [2.55, 4.98, 27.32]], "largest_force_eV_per_A": 0.093}, "notes_on_the_results": {"warnings": ["Ag₂MoO₄'s bare levels, and so the dipole, are those of its partly filled plane, and may be far from a real surface's. So may the line-up, where the crystals hardly bond.", "The joined cell has rearranged, moving an atom of O in Ag₂MoO₄ by 1.7 Å, and another search could end elsewhere.", "Alone, the slab of Ag₂MoO₄ has rearranged, moving an atom of O by 1.3 Å. Its bare levels are that slab's, and the work is measured against it."]}, "run_times": ["structure search with the learned potential PET-MAD and D3 (180 atoms): 550 s on 16 vCPUs (AMD EPYC).", "r²SCAN+rVV10 potentials and edges of a bulk crystal in our DFT code, 2 runs (2 to 14 atoms): 6 to 8 s each on 16 vCPUs (AMD EPYC, Intel Xeon).", "HSE06 band edges of a bulk crystal in our DFT code, 2 runs (2 to 14 atoms): 4 to 13 s each on 16 vCPUs (AMD EPYC).", "r²SCAN+rVV10 relaxation of a slab in our DFT code, 4 runs (84 to 180 atoms): 81 to 3,767 s each on 16 vCPUs (AMD EPYC, Intel Xeon).", "r²SCAN+rVV10 single point of a slab in our DFT code, 3 runs (84 to 180 atoms): 79 to 224 s each on 16 vCPUs (AMD EPYC, Intel Xeon)."]}